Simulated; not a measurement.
{"formula": "FrAuNpTe3", "space_group": "Cmcm", "property": "effective masses", "method": {"name": "r²SCAN+rVV10 without spin–orbit coupling or phonons, as the bare bands' conductivity masses, averaged over each edge's carriers at 300 K", "program": "The DFT code and BoltzTraP2 26.3.1", "known_error": "We have no test on magnets or on bands as narrow as its electrons', whose masses depend strongly on the functional, and whose real carriers often hop as small polarons."}, "notes": ["A carrier's mass is the harmonic mean over directions.", "The distance to the next band is the least at one k-point, among the states within 0.1 eV of the edge.", "The masses are averaged over magnetic domains.", "The moments are held in their order, which a real crystal may have lost at 300 K. Another order, even of nearly the same energy, can halve or double a heavy mass.", "Values are capped at 50 mₑ. A heavier mass is only rough, and the interpolation's noise can make it far too light.", "In reality an actinide's 5f bands are much changed by spin–orbit coupling and by correlation, which are left out, so the figures for any edge that is made of them are only a rough guide.", "The remaining notes are on the crystal's structure and ground state.", "Nearly all the compounds of Fr from which the hull is built are copies of like elements' compounds, so a missing competing phase is likelier than usual.", "A partly filled 5f shell has several states in r²SCAN, and a calculation can end in one that is up to 0.1 eV per atom above the lowest, with another gap and another ranking of the magnetic orders.", "The ground state's moments on neptunium are the spins alone, without the orbital moments that spin–orbit coupling brings. The real moments on neptunium, and their order, may be quite different, or they may vanish.", "With moments on an open 5f shell, the gap in r²SCAN+rVV10 was typically one to two thirds of HSE06's in our tests, both without spin–orbit coupling, which may narrow them.", "r²SCAN+rVV10 can choose the wrong magnetic order, or give one to a crystal that really has none."], "caution": "Some of these results are doubtful; see the notes after them.", "structure": {"cell": {"a": 4.414, "b": 17.074, "c": 11.415}, "sites": [["Fr", "4c", 0, 0.251, 0.25], ["Au", "4c", 0, 0.5379, 0.25], ["Np", "4a", 0, 0, 0], ["Te", "4c", 0, 0.938, 0.25], ["Te", "8f", 0, 0.3776, 0.5462]], "relaxed_in": "r²SCAN+rVV10", "starting_structure": "a guess, made by putting other elements into another crystal's structure, with its cell estimated from like compounds, by learned potentials and a fit to DFT's volumes"}, "values": {"electron_mass_mₑ": 4.7, "electron_masses_by_direction_mₑ": {"along a": 2.7, "along c": 5.3, "along b": 13}, "electron_density_of_states_mass_mₑ": 7.6, "effective_density_of_conduction_states_at_300_K_per_cm3": 5.2e+20, "distance_to_the_next_conduction_band_of_its_spin_eV": 0.0, "hole_mass_mₑ": 1.2, "hole_masses_by_direction_mₑ": {"along a": 0.49, "along c": 2.6, "along b": "over 50"}, "hole_density_of_states_mass_mₑ": 3.1, "effective_density_of_valence_states_at_300_K_per_cm3": 1.4e+20, "distance_to_the_next_valence_band_of_its_spin_eV": 0.03}, "ground_state": {"method": "r²SCAN+rVV10", "program": "dft", "energy_above_hull_meV_per_atom": 0, "magnetic_order": "antiferromagnetic"}, "notes_on_the_results": {"notes": ["Holes: 0.49 mₑ along a, 2.61 along c and 170 along b, with a harmonic mean of 1.24. Their density-of-states mass, with all bands and valleys, is 3.08 mₑ. At the edge's own wavevector, the next band of its spin lies 0.27 eV lower. Among the states within 0.1 eV of the edge, that vertical distance falls to about 0.03 eV.", "The gap of these bands, 0.62 eV, is well under HSE06's, 1.10, so their edges may be other states than the real ones, or have other shapes.", "The magnetic cell is twice as large as the crystal's primitive cell. That folds the bands, so the next band can be the same one, brought from another wavevector.", "The remaining notes are on the crystal's structure and ground state.", "The ground state's band edges weren't searched for again with spin–orbit coupling, so its gap with that may be too wide."]}, "run_times": {"this_property": ["r²SCAN+rVV10 single point with band energies, with its SCF unconverged, 7 runs (24 atoms, 96 k-points, spin-polarised): from 6.7 min (bands at 24 k-points) to 18 min (bands at 160 k-points) on 16 vCPUs, summing to 90 min.", "r²SCAN+rVV10 single point with band energies, 7 runs (24 atoms, 96 k-points, spin-polarised): from 13 min (bands at 1 k-point) to 24 min (bands at 320 k-points) on 32 vCPUs (Intel Xeon), summing to 2.1 h.", "BoltzTraP2, band interpolation and Boltzmann transport (24 atoms, 26 bands, 666 irreducible k-points): 16 s on 4 vCPUs (Intel Xeon).", "Together these used 92 vCPU-hours."]}}